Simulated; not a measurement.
{"formula": "Sr8AlRh3O16", "space_group": "I-42m", "property": "Bader charges", "method": {"name": "r²SCAN, with Bader's analysis of the density", "program": "our DFT code", "known_error": "In our tests on over 100 crystals, our DFT code's and VASP's mean charges of an element differed by 0.01 e in the median, and by about 0.3 e at most, in perchlorates, where our DFT code's match a calculation with all the electrons."}, "notes": ["Sites are numbered by element in the order of the structure's list, and are given only where an element's atoms differ by 0.05 e or more.", "A Bader charge is not an oxidation state: in a salt it's usually smaller, and in an alloy it also counts how the atoms share the space.", "Our own script averages the atoms' charges, and gives any maximum of the density on a bond between two like atoms of a non-metal or metalloid to those atoms.", "Electrons between the atoms, as in an electride, count as an atom's unless the density has a maximum there.", "The remaining notes are on the crystal's structure and ground state.", "Without a U, r²SCAN can turn an insulating oxide or halide with moments into a metal.", "r²SCAN can give a metal moments that are too large, or that the real one lacks, and can choose the wrong order."], "caution": "The crystal's structure or ground state is in some doubt; see the notes after the results.", "values": {"mean_charges_e": {"Sr": 1.59, "Al": 2.59, "Rh": 1.65, "O": -1.27}, "charges_of_unlike_sites_e": {"Rh1": 1.74, "Rh2": 1.61, "O1": -1.53, "O2": -1.26, "O3": -1.3, "O4": -1.08, "O5": -1.3}, "mean_basin_volumes_Å3": {"Sr": 16.2, "Al": 3.2, "Rh": 10.3, "O": 13.3}}, "structure": {"cell": {"a": 5.439, "c": 25.422}, "sites": [["Sr", "4e", 0, 0, 0.1731], ["Sr", "4e", 0, 0, 0.3247], ["Sr", "8h", 0, 0.5, 0.0706], ["Al", "2a", 0, 0, 0], ["Rh", "2b", 0, 0, 0.5], ["Rh", "4d", 0, 0.5, 0.25], ["O", "4e", 0, 0, 0.0757], ["O", "4e", 0, 0, 0.4212], ["O", "8h", 0, 0.5, 0.169], ["O", "8i", 0.2013, 0.2013, 0.2495], ["O", "8i", 0.2471, 0.2471, 0]], "relaxed_in": "r²SCAN", "starting_structure": "a guess, made by putting other elements into another crystal's structure, and relaxing or resizing it with learned potentials"}, "ground_state": {"method": "r²SCAN", "program": "our DFT code", "energy_above_hull_meV_per_atom": 0, "magnetic_order": "antiferromagnetic", "kind_of_order_is_decided_in_this_method": false}, "notes_on_the_results": {"notes": ["The remaining notes are on the crystal's structure and ground state.", "The magnetic order is undecided, since the lowest states are too close to rank with confidence.", "In its magnetic order, a distortion strains the crystal by up to 0.3% and shifts atoms by up to 0.01 Å, which is averaged out in the structure that is given.", "The ground state leaves out spin–orbit coupling, which is strong on Rh, and can change or remove the moments, and with them the order and any gap."]}, "run_times": {"this_property": ["Our DFT code, r²SCAN single point with Bader charges (56 atoms, 196 k-points, spin-polarised): 20 min on 16 vCPUs (AMD EPYC)."]}}